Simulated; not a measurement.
{"property": "local vibrational modes of a defect", "host": "4H-SiC", "formula": "SiC", "defect": "Al on a site of Si paired with an interstitial C", "symbol": "Al_Si–C_i", "charge": "0", "space_group_of_the_host": "P6_3mc", "series": ["Local modes of an interstitial C paired with another defect, in 4H-SiC", "Local modes of Al_Si–C_i in 4H-SiC, by charge", "Local modes of Al_Si–C_i(0) across hosts"], "method": "Every value is calculated by DFT, and not measured, in the plane-wave PAW program VASP 6.6.1, and is in the meta-GGA r²SCAN unless it's under another method's name. The cell has 96 sites, on the lattice of r²SCAN in our DFT code, with one mean-value k-point, a cutoff of 500 eV and the PAW files Al, C_GW_new and Si. Each run began with a rough one in PBEsol. The form and spin that it starts from were the lowest at this charge in HSE06, in a search of many sites, shapes and spins in our DFT code, on an earlier build, in which this charge is stable for some Fermi levels. That leaves out states whose carrier spreads into the host's bands. Such a search misses a lower form in about 4% of cases. r²SCAN relaxed that start, and moved the light atom (C#1) by ±0.02 Å along three axes. The other force constants began as the perfect supercell's in r²SCAN, with guessed springs for new bonds. Those that a local mode needs were then calculated, by further moves along it, until at least 95% of it lay along calculated moves. That analysis is by our own code. To compare methods, the screened hybrid HSE06 and the GGAs PBEsol and RPBE were each set to relax the defect in that cell, and to move it there along the highest of those modes, up to three (only the highest of a degenerate set), allowing for a small change in their shape. All keep that one lattice. Each method's own would change its values. There is no dispersion term, spin–orbit coupling, temperature or zero-point expansion of the lattice.", "lab_check": "For modes of heavier atoms, r²SCAN passed a check against 45 measured lines in semiconductors, with none in an oxide. It found no mode for one. Its harmonic values of the rest were 2.0% off on average and 9% at worst, and its changes between defects in one host were 8% off, with the right sign in 269 of the 270 that were over 3%. HSE06 was about 2% off, and PBEsol and RPBE 3 to 4% too low. Over both H and heavier atoms, 45 isotope shifts were 4.6% off. Most of the measured lines were read in abstracts, reviews and tables, and no mode in a gap of the host's bands was among them.", "known_error": "In 95 defects in oxides, nitrides and other crystals with wide gaps, a cell of about twice this size changed local modes by 0.5% on average and 2.6% at most, but for one that relaxed otherwise. A 2×2×2 k-mesh changed those of about 120 defects by 0.2% on average and 3% at most. Harder PAW files at 950 eV changed 115 defects' modes by 0.5% on average and 7% at most. Moving every atom changed three defects' by at most 0.2%. A mode near a band's edge can count as local in one cell and not in another, and one can be missed if it's weakly localised, above all in a gap, or if it lies mostly on a displaced neighbour. Under 1,000 cm⁻¹ HSE06's values, which come from its forces, are now and then rough. ", "definitions": "A local mode here lies outside the perfect crystal's phonon bands (over 1% above their top, or in a gap and 2.5% clear of them), and has at least 30% of its kinetic energy on the light atoms and their neighbours. The defect's other atoms may have modes of their own, which are given apart, and only where they were calculated and lie over 2% above the bands. The point group is that of the atoms within about 3 Å of the defect, to 0.05 Å. Modes that it makes degenerate are given as one, at their mean, since the cell's shape and its k-points can split them, and can lower the point group too. Wavenumbers are harmonic unless they're called anharmonic, and are for each element's commonest isotope. Whether a mode shows in infrared absorption or Raman scattering isn't calculated. A light atom's force constants and own wavenumbers are with every other atom held, along its three principal axes, and aren't lines of a spectrum. Its quartiles are those of the wavenumbers among which its kinetic energy along that axis is shared once all atoms move. Inside the host's bands these are rough, since they rest mostly on the perfect crystal's force constants, and are no sharp lines. A small v is a vacancy.", "structure_in_r²SCAN": {"shape": "One Al lies on a 4-fold site of Si, with 5 C at 1.94 to 2.15 Å. One C lies 0.67 Å from a 4-fold site of C, with 1 C at 1.29 Å, 2 Si at 1.79 to 1.98 Å and 1 Al at 2.15 Å. Those two atoms are 2.15 Å apart. Of the host's other atoms, these have drawn apart: Si–C from 1.88 to 2.81 Å.", "point_group": "Cs", "atoms_Å": {"C#1": "0.000 0.000 0.000", "C#2": "-0.641 -1.115 -0.005", "Si#3": "-0.299 1.542 0.858", "Si#4": "-0.344 -0.550 -1.869", "Al#5": "1.304 -1.497 0.831", "Si#6": "-2.127 -1.626 0.856"}, "largest_force_left_eV/Å": 0.005}, "electrons_in_r²SCAN": {"net_spin_μB": 1, "moments_in_the_atoms'_spheres_μB": {"C#1": 0.18, "C#2": 0.17}, "least_gap_within_one_spin_at_the_k_point_eV": 1.47, "energies_of_other_net_spins_above_it_unrelaxed_eV": {"3 μB": 2.41}}, "top_of_the_host's_phonon_bands_in_r²SCAN": "956 cm⁻¹, from the force constants of a perfect cell of 160 sites. Those lack the long-range field of the longest longitudinal optical waves, which may lie higher, or in a gap. Without that field a gap among the optical bands can also close, and a mode in it then isn't listed.", "local_modes": [{"r²SCAN_wavenumber_cm⁻¹": 1802, "degeneracy": 1, "lies": "88% above the host's phonon bands", "motion": "It mainly stretches C#2–C#1.", "shares_of_its_kinetic_energy": {"C#1": 0.5, "C#2": 0.5}, "moves_for_a_longest_of_1": {"C#1": "0.43 0.90 0.07", "C#2": "-0.56 -0.82 0.06"}, "changes_of_bonds_with_those_moves": {"C#1–C#2": 1.99, "C#1–Si#3": -0.78, "C#1–Si#4": 0.42, "C#1–Al#5": 0.36}, "direction_of_C#1's_move": "86° from the c axis", "isotopes_in_r²SCAN": [{"change": "¹³C in place of ¹²C at C#1", "wavenumber_cm⁻¹": 1768, "shift_cm⁻¹": -34.8}, {"change": "¹³C in place of ¹²C at C#2", "wavenumber_cm⁻¹": 1768, "shift_cm⁻¹": -34.6}], "by_method_cm⁻¹": {"r²SCAN": 1802, "HSE06": 1847, "PBEsol": 1739, "RPBE": 1744}, "methods'_range_as_%_of_their_mean": 6.0}, {"r²SCAN_wavenumber_cm⁻¹": 721, "degeneracy": 1, "lies": "in the gap between the host's phonon bands, from 627 to 740 cm⁻¹", "shares_of_its_kinetic_energy": {"C#2": 0.22, "C#1": 0.21, "Si#6": 0.14, "Si#3": 0.14, "Si#4": 0.04}, "moves_for_a_longest_of_1": {"C#1": "0.64 -0.18 -0.70", "C#2": "0.49 -0.46 -0.74", "Si#3": "-0.08 0.46 0.22", "Si#4": "0.01 0.01 0.26", "Si#6": "-0.45 -0.17 0.22"}, "changes_of_bonds_with_those_moves": {"C#1–C#2": 0.32, "C#1–Si#3": 1.11, "C#1–Si#4": -0.85, "C#1–Al#5": -0.27}, "direction_of_C#1's_move": "44° from the c axis", "isotopes_in_r²SCAN": [{"change": "¹³C in place of ¹²C at C#1", "wavenumber_cm⁻¹": 715, "shift_cm⁻¹": -6.1}], "by_method_cm⁻¹": {"r²SCAN": 721, "HSE06": 724, "PBEsol": 703, "RPBE": 708}, "methods'_range_as_%_of_their_mean": 3.1}], "light_atoms_in_r²SCAN": [{"atom": "C#1", "neighbours_Å": {"C#2": 1.286, "Si#3": 1.79, "Si#4": 1.978, "Al#5": 2.152}, "principal_axes": [{"axis": "-0.39 -0.92 -0.09", "force_constant_eV/Å²": 80.0, "own_wavenumber_cm⁻¹": 1346, "quartiles_cm⁻¹": [570, 940, 1800]}, {"axis": "-0.68 0.21 0.70", "force_constant_eV/Å²": 12.5, "own_wavenumber_cm⁻¹": 531, "quartiles_cm⁻¹": [260, 380, 720]}, {"axis": "0.63 -0.34 0.70", "force_constant_eV/Å²": 8.47, "own_wavenumber_cm⁻¹": 438, "quartiles_cm⁻¹": [310, 390, 540]}]}], "bonds_by_method_Å": {"C#1–C#2": {"r²SCAN": 1.286, "HSE06": 1.281, "PBEsol": 1.298, "RPBE": 1.299}}, "host_crystal": {"primitive_cell_Å": ["3.0779 0.0000 0.0000", "-1.5390 2.6655 0.0000", "0.0000 0.0000 10.0772"], "supercell_matrices": {"96 sites": [[4, 2, 0], [-2, 2, 0], [1, 2, 1]]}}, "run_times": ["r²SCAN relaxation, force constants and local modes, in VASP, in the small cell (97 atoms): 2,795 s on 16 vCPUs (AMD EPYC).", "HSE06 relaxation and displacements, in VASP, in the small cell (97 atoms): 1,775 s on 32 vCPUs (AMD EPYC).", "PBEsol relaxation and displacements, in VASP, in the small cell (97 atoms): 347 s on 16 vCPUs (AMD EPYC).", "RPBE relaxation and displacements, in VASP, in the small cell (97 atoms): 422 s on 16 vCPUs (AMD EPYC).", "r²SCAN single point at another spin, in VASP, in the small cell (97 atoms): 104 s on 16 vCPUs (AMD EPYC)."]}